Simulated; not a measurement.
{"title": "Electromigration barriers: the Ru vacancy in Ru", "crystal": {"formula": "Ru", "structure": "hcp", "space group": "P6_3/mmc (194)", "r²SCAN conventional cell's edges in Å, and its angles": [2.704, 2.704, 4.262, 90.0, 90.0, 120.0]}, "method": "Plane-wave PAW DFT in our DFT code, in a periodic cell of 96 sites, at the perfect crystal's lattice at 0 K, with no spin–orbit coupling or zero-point energy. The learned potential PET-MAD proposed the starting structures, and gives none of the values. Structures and vibrations are r²SCAN's, without spin, with 0.25 eV of Gaussian smearing and k-points about 0.25 Å⁻¹ apart. Energies are single points on an interpolated mesh that is three times as fine, extrapolated from 0.15 eV of smearing to none, each with a search for lower electronic and magnetic states at 0.34 Å⁻¹. PBEsol and RPBE take those structures, scaled to their own volumes of the crystal. The smooth cutoff's middle is 450 eV in r²SCAN and 360 eV in the others. Each energy is corrected to zero pressure, by r²SCAN's stress and bulk modulus.", "lab_check": "This method missed its lab check. The main method differed from the measured values of 12 energies of vacancies' formation and migration by 12% on average; 5 elements' activation energies of self-diffusion by 3% on average; 5 elements' diffusion coefficients at high temperatures by a factor of 6.9 on average (all too low); 7 tracers' activation energies in compounds by 27% on average (5 too high); and 4 tracers' diffusion coefficients in compounds by a factor of 110 on average (all too low). Those are in Al, Co, Cu, Mo, MoSi2, Ni2Si, Ni3Al, NiAl, TiAl and W, and we found no firm value for Ru, Rh or Ir. Only the compounds' tracers were outside our limits. Compounds were taken as exactly stoichiometric, though a slight excess of one element can move their energies by more than these misses.", "our_tests": "In r²SCAN, in five or six crystals of high symmetry, cells of over twice the size moved 24 single defects' formation energies by 2% on average (0.13 eV at most), and 10 vacancies' barriers by 2% (0.08 eV). One of those cells' 9 searches for an interstitial missed its lowest form, by 0.2 eV. Denser k-points moved such energies by under 1% on average, and prefactors by up to threefold. A second search, on another potential, repeated 20 of 20 defects' barriers, and VASP's single points differed on 13 by under 1% on average (0.04 eV at most). A search can still miss a lower form or route. ", "about": "As this defect travels it carries 1 Ru atom the other way. A migration barrier is the highest saddle of the lowest route found on which the defect advances without end, over the lowest form that has the same atoms, which needn't lie on that route. How much it carries depends on its number too, so the activation energy adds its formation energy, with atoms taken from or given to the bulk. Rates are from classical harmonic transition-state theory, with the forms in equilibrium with each other, and are poor for barriers under about 0.15 eV. All methods use r²SCAN's vibrations of all the free atoms, in which any mode under 1.0 THz counts as that, but for a saddle's unstable one. Diffusion is that of a walk on the listed hops. A hop with no prefactor of its own takes that of r²SCAN's limiting one, and a form with no vibrations of its own takes the entropy of r²SCAN's lowest. The walk's count of parallel paths can be threefold off. The temperatures stand for a working chip, an accelerated test and the hottest step in making its wiring, at zero pressure. The current's force isn't calculated here. Lengths are in Å, volumes in Å³, charges in e and moments in μB. Directions have three indices. Bader charges are rough, and are left out where the program found their basins unstable.", "search": {"about": "The potential tried hops of near atoms into an empty site, and of two in a chain where one alone fell back. The defect had to stay within about 5 Å across, with at most three further misplaced atoms or empty sites. It sought no saddle over 7 eV. r²SCAN screened the likely hops by single points, and refined the lowest routes by climbing-image elastic bands.", "on the potential": {"forms": 1, "elastic bands": 4}, "in r²SCAN": {"single points": 4, "relaxations": 1, "elastic bands": 2}}, "formation energy of its lowest form, eV": {"r²SCAN": 2.88, "PBEsol": 3.11, "RPBE": 2.7, "spread": "0.41 eV, or 14% of their mean size"}, "supercell": [[5.4085, -9.3677, 0.0], [-10.8169, 0.0, 0.0], [0.0, 0.0, -12.7859]], "perfect crystal, in r²SCAN": {"Ru": {"mean Bader volume": 13.5}}, "forms, with energies over each method's lowest": [{"form": 1, "energy, eV": {"r²SCAN": 0.0, "PBEsol": 0.0, "RPBE": 0.0}, "in r²SCAN": {"parts": [{"part": "Ru vacancy", "neighbours": {"Ru": "6 at 2.61, 6 at 2.69"}, "neighbours in the perfect cell": {"Ru": "6 at 2.64, 6 at 2.70"}}], "structure": {"elements, in order": "Ru95", "positions": [[-2.735, -6.2272, -5.3409], [-4.0564, -5.4645, -3.2005], [-2.7043, -6.245, -1.0656], [-4.0563, -5.4645, -11.7166], [-2.7352, -6.2275, -9.576], [-5.4017, -3.1297, -7.4585], [-4.0564, -3.9387, -5.3409], [-5.4026, -3.125, -3.2075], [-4.0563, -3.9034, -1.0657], [-5.4024, -3.125, -11.7092], [-4.0561, -3.9389, -9.5761], [-6.7608, -0.7808, -7.4585], [-5.4093, -1.5566, -5.3287], [-6.7612, -0.781, -3.1939], [-5.4084, -1.5642, -1.0653], [-6.7612, -0.781, -11.7231], [-5.4093, -1.5566, -9.588], [-2.707, -7.7971, -7.4584], [-1.3485, -8.5902, -5.3289], [-2.7034, -7.8, -3.2077], [-1.3546, -8.5855, -1.0656], [-2.7034, -7.8001, -11.7095], [-1.3484, -8.5902, -9.5881], [-1.3616, -5.4668, -7.4587], [0.0044, -6.2467, -5.3288], [-1.3572, -5.4684, -3.2077], [-0.0026, -6.2437, -1.0655], [-1.3572, -5.4684, -11.7094], [0.0046, -6.2468, -9.5881], [-2.7109, -3.1295, -7.4583], [-1.3571, -3.9062, -5.3417], [-2.7101, -3.125, -3.2075], [-1.3569, -3.9059, -1.0655], [-2.7102, -3.125, -11.7092], [-1.3572, -3.9061, -9.5752], [-4.0563, -0.7746, -7.4585], [-2.7033, -1.5565, -5.3287], [-4.0564, -0.7821, -3.1975], [-2.7042, -1.5642, -1.0655], [-4.0563, -0.782, -11.7195], [-2.7033, -1.5567, -9.5882], [0.0052, -7.8095, -7.4584], [1.3521, -8.5871, -5.3226], [-0.0012, -7.8057, -3.1974], [1.3522, -8.587, -1.0655], [-0.0012, -7.8057, -11.7194], [1.352, -8.5871, -9.5943], [1.352, -5.4642, -7.4584], [2.6996, -6.2468, -5.3288], [1.3521, -5.4637, -3.1937], [2.7069, -6.2436, -1.0656], [1.3522, -5.4636, -11.7231], [2.6997, -6.2467, -9.5882], [0.0011, -3.122, -7.4585], [1.3522, -3.903, -5.3241], [-0.0034, -3.1246, -3.1986], [1.3522, -3.9036, -1.0655], [-0.0035, -3.1245, -11.7185], [1.3522, -3.903, -9.5928], [-1.3518, -0.7809, -7.4584], [0.0002, -1.5614, -5.324], [-1.3513, -0.781, -3.1938], [-0.0003, -1.561, -1.0655], [-1.3513, -0.781, -11.7232], [0.0002, -1.5614, -9.5928], [2.6989, -7.8095, -7.4584], [4.0527, -8.5902, -5.3287], [2.7055, -7.8057, -3.1974], [4.059, -8.5855, -1.0655], [2.7055, -7.8057, -11.7194], [4.0527, -8.5902, -9.5882], [-6.7513, -5.4669, -7.4587], [-5.3777, -6.2273, -5.341], [-6.7555, -5.4684, -3.2077], [-5.4083, -6.245, -1.0656], [-6.7554, -5.4683, -11.7095], [-5.3776, -6.2274, -9.5759], [-8.1137, -3.1219, -7.4585], [-6.7556, -3.9061, -5.3417], [-8.1091, -3.1246, -3.1984], [-6.7557, -3.9059, -1.0655], [-8.1091, -3.1245, -11.7184], [-6.7556, -3.9061, -9.5752], [-9.4648, -0.782, -7.4584], [-8.1129, -1.5614, -5.3241], [-9.4647, -0.7765, -3.1985], [-8.1122, -1.561, -1.0655], [-9.4648, -0.7765, -11.7184], [-8.1128, -1.5614, -9.5929], [-5.4058, -7.7971, -7.4587], [-4.0564, -8.5813, -5.3419], [-5.4093, -7.8, -3.2077], [-4.0563, -8.5814, -1.0657], [-5.4092, -7.8, -11.7094], [-4.0564, -8.5814, -9.5753]]}}}], "hops, with energies likewise": [{"hop": 1, "from form": 1, "to form": 1, "moves": ["Ru goes 2.69 Å along about ⟨010⟩, from Ru's site to Ru's site"], "saddle, eV": {"r²SCAN": 2.4, "PBEsol": 2.47, "RPBE": 2.21}, "r²SCAN Vineyard prefactor from form 1, THz": 31.0}, {"hop": 2, "from form": 1, "to form": 1, "moves": ["Ru goes 2.58 Å, from Ru's site to Ru's site"], "saddle, eV": {"r²SCAN": 2.39, "PBEsol": 2.46, "RPBE": 2.21}, "r²SCAN Vineyard prefactor from form 1, THz": 32.0}], "directions": {"in the basal plane": {"the hops in one period of r²SCAN's route, each in some orientation and sense": [2, 2], "limiting hop": {"r²SCAN": 2, "PBEsol": 2, "RPBE": 2}, "migration barrier, eV": {"r²SCAN": 2.39, "PBEsol": 2.46, "RPBE": 2.21, "spread": "0.25 eV, or 11% of their mean size"}, "activation energy, with its formation, eV": {"r²SCAN": 5.27, "PBEsol": 5.57, "RPBE": 4.91, "spread": "0.66 eV, or 13% of their mean size"}, "r²SCAN migration volume": 2.6, "r²SCAN barrier in the fixed cell, with the structures' own k-points and smearing, eV": {"our DFT code": 2.49, "VASP's single points on our DFT code's structures": 2.48}, "rates": {"r²SCAN unstable mode, i THz": 4.6, "r²SCAN Vineyard prefactor from form 1, in the fixed cell, THz": 32.0, "prefactor with thermal expansion, as used, THz": 120.0, "log10 of the passages over one such saddle each way, per second, over the number of defects in the lowest form": {"100 °C": {"r²SCAN": -18.2, "PBEsol": -19.1, "RPBE": -15.7, "spread": 3.4}, "300 °C": {"r²SCAN": -7.0, "PBEsol": -7.5, "RPBE": -5.3, "spread": 2.2}, "400 °C": {"r²SCAN": -3.8, "PBEsol": -4.3, "RPBE": -2.4, "spread": 1.9}}}, "log10 of the defect's own diffusion coefficient at 300 °C, in cm²/s": {"r²SCAN": -21.8, "PBEsol": -22.4, "RPBE": -20.2}, "limiting saddle, in r²SCAN": {"moving atoms": [{"element": "Ru", "off the straight line": 0.0, "neighbours": {"Ru": "4 at 2.45, 4 at 2.97"}, "Bader charge": 0.08, "Bader volume": 16.5}], "structure": {"elements, in order": "Ru95", "positions": [[-3.38, -5.8546, -6.3929], [-4.0381, -5.475, -3.2321], [-2.71, -6.2418, -1.0815], [-4.0506, -5.4678, -11.7044], [-2.7225, -6.2346, -9.5538], [-5.4063, -3.1214, -7.4552], [-4.0999, -3.8079, -5.2577], [-5.4374, -3.1032, -3.181], [-4.0605, -3.9084, -1.0739], [-5.399, -3.1282, -11.7126], [-4.0569, -3.9368, -9.5807], [-6.7352, -0.8097, -7.4641], [-5.4338, -1.5321, -5.3218], [-6.7707, -0.7753, -3.1897], [-5.4105, -1.5571, -1.0613], [-6.7585, -0.7848, -11.7246], [-5.3984, -1.5666, -9.5962], [-2.6607, -7.9017, -7.528], [-1.3544, -8.5882, -5.3306], [-2.7037, -7.7728, -3.2053], [-1.3616, -8.5814, -1.0733], [-2.7, -7.8012, -11.712], [-1.3232, -8.6064, -9.6048], [-1.2478, -5.4546, -7.5281], [-0.0001, -6.2426, -5.3307], [-1.3809, -5.4817, -3.2052], [-0.0096, -6.2398, -1.0733], [-1.3545, -5.4707, -11.712], [0.0312, -6.2605, -9.6049], [-2.7163, -3.1616, -7.4468], [-1.3799, -3.9331, -5.3391], [-2.7035, -3.1192, -3.1946], [-1.3566, -3.911, -1.0614], [-2.7088, -3.1304, -11.7245], [-1.3496, -3.9009, -9.5913], [-4.0494, -0.7861, -7.4626], [-2.7081, -1.5609, -5.326], [-4.062, -0.7762, -3.1923], [-2.7058, -1.5607, -1.0651], [-4.0506, -0.7832, -11.7157], [-2.6921, -1.5702, -9.5853], [0.0119, -7.8133, -7.4484], [1.3537, -8.588, -5.3218], [-0.0116, -7.7997, -3.2062], [1.3497, -8.5856, -1.0688], [0.0022, -7.8077, -11.7404], [1.3575, -8.5902, -9.5928], [1.39, -5.4719, -7.4641], [2.6664, -6.2378, -5.3218], [1.3425, -5.4584, -3.1897], [2.6996, -6.2454, -1.0613], [1.3567, -5.4642, -11.7246], [2.7139, -6.2512, -9.5962], [0.0022, -3.1257, -7.4599], [1.3439, -3.8999, -5.3232], [-0.0139, -3.1165, -3.2006], [1.347, -3.8995, -1.0701], [0.0012, -3.1237, -11.7208], [1.3588, -3.9059, -9.5936], [-1.3455, -0.7844, -7.4549], [-0.0066, -1.5574, -5.3311], [-1.3605, -0.7758, -3.1919], [-0.003, -1.5595, -1.0642], [-1.3491, -0.7824, -11.7218], [0.0083, -1.5661, -9.594], [2.7124, -7.8097, -7.4627], [4.0541, -8.5839, -5.3259], [2.6975, -7.8037, -3.1924], [4.0551, -8.5859, -1.0651], [2.7094, -7.8101, -11.7158], [4.0702, -8.5931, -9.5853], [-6.7606, -5.467, -7.4553], [-5.5126, -6.255, -5.258], [-6.7917, -5.4491, -3.1811], [-5.406, -6.2389, -1.0739], [-6.7509, -5.4698, -11.7125], [-5.3796, -6.2279, -9.5807], [-8.1143, -3.1217, -7.4641], [-6.7725, -3.8963, -5.3375], [-8.1181, -3.1194, -3.1931], [-6.7628, -3.9019, -1.0455], [-8.1103, -3.124, -11.717], [-6.749, -3.9099, -9.5797], [-9.4609, -0.781, -7.4599], [-8.1196, -1.5558, -5.3232], [-9.477, -0.7717, -3.2006], [-8.1185, -1.5587, -1.0702], [-9.4632, -0.7811, -11.7208], [-8.107, -1.5657, -9.5935], [-5.3807, -7.7767, -7.4468], [-4.0444, -8.5482, -5.3391], [-5.411, -7.8087, -3.1946], [-4.0518, -8.5792, -1.0614], [-5.404, -7.7986, -11.7245], [-4.0571, -8.5904, -9.5913]]}}}, "along c": {"the hops in one period of r²SCAN's route, each in some orientation and sense": [2, 2], "limiting hop": {"r²SCAN": 2, "PBEsol": 2, "RPBE": 2}, "energies and rates": "the same as in the basal plane", "log10 of the defect's own diffusion coefficient at 300 °C, in cm²/s": {"r²SCAN": -21.8, "PBEsol": -22.4, "RPBE": -20.2}}}, "repeated in a cell of 250 sites, with no vibrations": {"formation energy, eV": {"r²SCAN": 2.75, "PBEsol": 2.99, "RPBE": 2.59}, "migration barrier, eV": {"in the basal plane": {"r²SCAN": 2.39, "PBEsol": 2.46, "RPBE": 2.2}, "along c": {"r²SCAN": 2.46, "PBEsol": 2.52, "RPBE": 2.26}}}, "for reference, copper's vacancy, calculated alike": {"migration barrier, eV": {"r²SCAN": 0.81, "PBEsol": 0.82, "RPBE": 0.69}, "activation energy, with its formation, eV": {"r²SCAN": 1.96, "PBEsol": 2.07, "RPBE": 1.68}}, "run_times": ["r²SCAN relaxation of the crystal, and its stresses in each functional, in our DFT code (2 atoms): 28 s on 16 vCPUs (AMD EPYC).", "r²SCAN relaxation in our DFT code, 3 runs (96 to 250 atoms): 9 to 18 s each on one H200.", "r²SCAN single point, with a search for lower electronic states, in our DFT code, 8 runs (95 to 250 atoms): 26 to 71 s each on one H200.", "PBEsol single point, with a search for lower electronic states, in our DFT code, 8 runs (95 to 250 atoms): 18 to 37 s each on one H200.", "RPBE single point, with a search for lower electronic states, in our DFT code, 8 runs (95 to 250 atoms): 18 to 41 s each on one H200.", "r²SCAN vibrations in our DFT code, 5 runs (95 to 96 atoms): 17 to 359 s each on one H200.", "search for forms and paths on a learned potential, 2 runs (95 to 249 atoms): 199 to 272 s each on 16 vCPUs (AMD EPYC).", "r²SCAN single points on proposed structures in our DFT code, 2 runs (95 to 249 atoms): 17 to 32 s each on one H200.", "r²SCAN relaxation in our DFT code (95 atoms): 70 s on 16 vCPUs (AMD EPYC).", "r²SCAN climbing-image elastic band in our DFT code, 4 runs (95 to 249 atoms): 32 to 80 s each on one H200."]}